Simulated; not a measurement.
{"material": "P-3m1 Ge₂Sb₂Te₅(0001) on P-3m1 Bi₄GeTe₇(0001)", "family": "junctions of semiconductors and insulators", "design": {"substrate": "Bi4GeTe7", "film": "Ge2Sb2Te5", "fit": 1}, "method": "Our DFT code. r²SCAN+rVV10 with PAW at 480 eV and a dipole correction, on two stoichiometric slabs that meet at one interface, in vacuum. A metal's slab is about 12 Å thick, and another's about 18 to 22 Å, or less in the densest crystals. The learned potential PET-MAD, with D3, thins the strained film, relaxes each slab's far face, and searches the placings of a few stored endings. It moves a magnetic metal, and some other magnets, only as a whole, and those thin as a usual metal does. For up to three pairs of endings, DFT then relaxes up to 6 Å on each side of the interface, with the rest of the film rigid, and the same atoms of each slab alone. The values are those of the pair with the highest work of separation less the cost of its two cuts, which is the potential's less what the bare slabs gain in DFT. Band edges are the unstrained bulk crystals' in HSE06, plus spin–orbit shifts from r²SCAN in VASP where an element is as heavy as Cu (in a magnet, only with Se, Br, Te or I). They are lined up by the atoms' potentials in each slab's middle, and followed to the interface along any field there. Where a metal's carriers enter r²SCAN's own bands, they are read just behind the relaxed atoms. The crystals were relaxed once beforehand in VASP's r²SCAN+rVV10, and PET-MAD ranked their faces.", "check_against_measurements": {"summary": "The valence offsets were compared with published measurements on 103 pairs, whatever face was measured, and the conduction offsets on 40, many of them derived from measured gaps. They were 0.91 and 0.93 eV off (root mean square). Half of the valence offsets were within 0.38 eV, but 19 missed by over 1 eV, and the worst by 3.9 eV. Sorted afterwards, those with a face that is said to be made neutral by a partly filled plane, or with a warning of a field, did no better than predicting no change, and those with a gap of over 6 eV were about 1.2 eV off. The work and the dipole are unchecked. About a fifth of the library was added after this comparison: most of its magnets, ordered alloys and semimetals, every crystal of over 24 atoms, and those with Pr, Nd or a noble gas.", "properties": {"valence offset": {"bar": "missed, with a mean error in a change of 0.92 eV, against a bar of 0.35 and 1.76 for predicting no change", "least_change_taken_as_resolved": "0.95 eV"}, "conduction offset": {"bar": "missed, with a mean error in a change of 0.70 eV, against a bar of 0.35 and 1.42 for predicting no change", "least_change_taken_as_resolved": "0.95 eV"}}}, "no_result": "The band edges of bulk Bi₄GeTe₇ couldn't be calculated, so no DFT was run on the interface. The electrons did not reach self-consistency.", "run_times": ["structure search with the learned potential PET-MAD and D3 (30 atoms): 89 s on 16 vCPUs (Intel Xeon).", "r²SCAN+rVV10 potentials and edges of a bulk crystal in our DFT code, 2 runs (9 to 12 atoms): 7 to 9 s each on 16 vCPUs (AMD EPYC).", "HSE06 band edges of a bulk crystal in our DFT code, 2 runs (9 to 12 atoms): 17 to 29 s each on 16 vCPUs (AMD EPYC)."]}